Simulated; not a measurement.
{"formula": "AcCrOSe2", "space_group": "C2/m", "property": "magnetic ground state among collinear orders", "method": {"name": "r²SCAN", "program": "dft", "known_error": "On metals of V to Ni other than oxides and halides in our tests, it told rightly whether a magnet has a net moment or is an antiferromagnet in 82 of 96, made strong magnets' net moments 14% too large on average, and gave moments to 13 of 22 that have no magnetic order."}, "notes": ["The moments are spins alone, and a site's is that within a sphere whose radius is about 0.4 of its atom's shortest bond.", "A label such as Cr1 counts that element's sites, in the structure's order.", "The values with spin–orbit coupling rest on a further run, with no atom moved and the spins started along c. All the others leave it out.", "Plain r²SCAN's moments in the antiferromagnetic metals that we tested were about right where the measured ones are large, but 1 to 2 μB too high where those are about 2 μB or less. Plain r²SCAN also gives moments, small or large, to many metals that have no magnetic order."], "caution": "Some of these results are doubtful; see the notes after them.", "values": {"magnetic_order": "antiferromagnetic", "kind_of_order_is_decided_in_this_method": false, "net_moment_μB_per_formula_unit": 0.0, "site_moments_μB": {"Cr1": [2.99, -2.99], "Cr2": [2.52, -2.52], "Se1": [0.1, -0.1], "Se2": [0.07, -0.07]}, "with_spin_orbit": {"sizes_of_spin_moments_μB": {"Cr": {"from": 2.54, "to": 3.0}}}, "without_it_on_the_same_k_points": {"sizes_of_spin_moments_μB": {"Cr": {"from": 2.53, "to": 3.0}}}, "list_of_orders": [{"order": "the ground state's order (spins opposed in none of the Cr1–Cr1 pairs at 3.96 Å, none of the Cr1–Cr2 pairs at 4.69 Å and all of the Cr1–Cr1 pairs at 6.35 Å)", "energy_meV_per_magnetic_atom": -3.4}, {"order": "parallel spins", "energy_meV_per_magnetic_atom": 0}, {"order": "spins opposed in none of the Cr1–Cr1 pairs at 3.96 Å, half of the Cr1–Cr2 pairs at 4.69 Å and all of the Cr1–Cr1 pairs at 6.35 Å", "energy_meV_per_magnetic_atom": 5.5}, {"order": "spins opposed in all of the Cr1–Cr1 pairs at 3.96 Å, half of the Cr1–Cr2 pairs at 4.69 Å and half of the Cr1–Cr1 pairs at 6.35 Å", "energy_meV_per_magnetic_atom": 34}]}, "structure": {"cell": {"a": 12.062, "b": 3.965, "c": 8.494, "beta": 90.6}, "sites": [["Cr", "2a", 0, 0, 0], ["Cr", "2d", 0, 0.5, 0.5], ["Ac", "4i", 0.2286, 0, 0.699], ["O", "4i", 0.3391, 0, 0.4459], ["Se", "4i", 0.0429, 0, 0.3037], ["Se", "4i", 0.3662, 0, 0.0274]], "relaxed_in": "r²SCAN", "starting_structure": "a guess, made by putting other elements into another crystal's structure, and relaxing or resizing it with learned potentials"}, "ground_state": {"method": "r²SCAN", "program": "dft", "energy_above_hull_meV_per_atom": 0}, "notes_on_the_results": {"notes": ["By their coarse meshes of k-points, the list's energies can be several meV off.", "The magnetic order is undecided, since the lowest states are too close to rank with confidence. One of them has a net moment of 3.0 μB per formula unit, and the values are for another. Spins are parallel out to 4.69 Å, and opposed in all of the Cr1–Cr1 pairs at 6.35 Å and in all of the Cr2–Cr2 pairs at 6.35 Å. The spins form alternating (100) layers, 6.0 Å apart.", "This is the lowest state found from ten collinear starts. The list's distances and energies, per Cr, are from rougher runs with fewer k-points, on the structure relaxed from parallel spins. With the full k-points, and relaxed only where that promised a gain, this state lies 3.7 meV per Cr below parallel spins. Relaxing this order promised next to no gain, so its structure is the one to which the parallel start relaxed. The list leaves out further states, from +9.1 up.", "The ground state's bands, in r²SCAN, touch or overlap only slightly, and that functional can close a real gap."]}}